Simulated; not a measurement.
{"formula": "Ba2VSe3F2", "space_group": "Pnma", "property": "band gap", "method": {"name": "HSE06, without phonons or spin–orbit coupling", "program": "dft", "known_error": "In our tests on 44 magnetic insulators of 3d metals, HSE06 missed the measured gap, mostly an edge of absorption, by 0.7 eV on average, and was usually too wide."}, "notes": ["The least direct gap is taken within one spin.", "HSE06's band edges were sought on its k-mesh, at points where the ground state's bands lie at or near their edges, and where its own levels pointed to a narrower gap. So a place that symmetry doesn't fix is usually taken from those bands, and is only rough.", "HSE06 can hold up moments and open a false gap in a compound that is really a metal, as many with one d electron or a mixed valence are.", "Coordinates of k are in the reciprocal axes of the conventional cell.", "The remaining notes are on the crystal's structure and ground state.", "r²SCAN can choose the wrong magnetic order, or give one to a crystal that really has none."], "caution": "The crystal's structure or ground state is in some doubt; see the notes after the results.", "values": {"band_gap_eV": 2.0, "gap_type": "indirect, but nearly direct", "valence_top_at": "near k = (0.25, 0.5, 0.5)", "conduction_bottom_at": "near k = (0.44, 0.13, 0.06)", "least_direct_gap_eV": 2.03, "least_direct_gap_at": "near k = (0.25, 0.5, 0.5)"}, "structure": {"cell": {"a": 6.339, "b": 19.256, "c": 6.505}, "sites": [["Ba", "8d", 0.2485, 0.0739, 0.0051], ["V", "4c", 0.3448, 0.25, 0.4016], ["Se", "4c", 0.2249, 0.25, 0.054], ["Se", "8d", 0.249, 0.1416, 0.5182], ["F", "8d", -0.0001, 0.0005, 0.7486]], "relaxed_in": "r²SCAN", "starting_structure": "a guess, made by putting other elements into another crystal's structure, and relaxing or resizing it with learned potentials"}, "ground_state": {"method": "r²SCAN", "program": "dft", "energy_above_hull_meV_per_atom": 0, "band_gap_eV": 0.67, "magnetic_order": "ferromagnetic", "kind_of_order_is_decided_in_this_method": false}, "notes_on_the_results": {"notes": ["Both edges belong to the majority spin.", "The remaining notes are on the crystal's structure and ground state.", "The magnetic order is undecided, since the lowest states are too close to rank with confidence."]}, "run_times": {"this_property": ["HSE06 single point with band energies (32 atoms, 12 k-points, bands at 9 k-points, spin-polarised): 1.9 min on 32 vCPUs (AMD EPYC)."]}}